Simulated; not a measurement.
{"material": "I4₁/amd GdVO₄(100) on Immm Rb₂PtS₂(011)", "family": "junctions of semiconductors and insulators", "design": {"substrate": "Rb2PtS2", "film": "GdVO4", "fit": 1}, "method": "One abrupt interface between two stoichiometric slabs in vacuum, at 0 K, with the film strained to the substrate. Indices are on the axes of each space group's standard setting. Each crystal was relaxed beforehand in r²SCAN+rVV10 in VASP. The learned potential PET-MAD ranked its faces and endings, and with D3 chose the arrangement, and but for magnetic metals and some other magnets set the film's thinning and inner displacements and each slab's far face, which DFT holds as they are. r²SCAN+rVV10 in our DFT code (PAW, 480 eV, dipole correction) relaxed up to 6 Å on each side of the interface, and the same atoms of each slab alone, for up to three pairs of endings. The values are those of the pair with the highest work of separation less the cost of its two cuts, which is the potential's less what the bare slabs gain in DFT. Band edges are those of the unstrained bulk crystals in HSE06, plus any spin–orbit shift from r²SCAN in VASP, lined up by the atoms' potentials in each slab's middle, and followed to the interface along any field there.", "check_against_measurements": {"summary": "The valence offsets were compared with published measurements on 103 pairs, whatever face was measured, and the conduction offsets on 40, many of them derived from measured gaps. They were 0.91 and 0.93 eV off (root mean square). Half of the valence offsets were within 0.38 eV, but 19 missed by over 1 eV, and the worst by 3.9 eV. Sorted afterwards, those with a face that is said to be made neutral by a partly filled plane, or with a warning of a field, did no better than predicting no change, and those with a gap of over 6 eV were about 1.2 eV off. The work and the dipole are unchecked. About a fifth of the library was added after this comparison: most of its magnets, ordered alloys and semimetals, every crystal of over 24 atoms, and those with Pr, Nd or a noble gas.", "properties": {"valence offset": {"bar": "missed, with a mean error in a change of 0.92 eV, against a bar of 0.35 and 1.76 for predicting no change", "least_change_taken_as_resolved": "0.95 eV"}, "conduction offset": {"bar": "missed, with a mean error in a change of 0.70 eV, against a bar of 0.35 and 1.42 for predicting no change", "least_change_taken_as_resolved": "0.95 eV"}}}, "known_limit": "Where our DFT code holds a lanthanide's 4f shell in the core, it uses pslibrary's PAW files with an added f projector. That projector was set by agreement with VASP, so a repeat in VASP isn't wholly independent. Our DFT code often warns that a k-mesh, which is shifted off Γ, lacks the crystal's symmetry. For 107 bulk crystals with that warning, the HSE06 gaps were within 0.1 eV of VASP's. Its effect on the slabs is untested.", "warnings": ["The 4f electrons of Gd are held in the core, as for a trivalent atom, by pslibrary's PAW files with an added f projector that was set by agreement with VASP.", "Nothing tests how far the two crystals would react in time, or whether this interface could be grown. Other faces, endings or oxygen contents can give very different values."], "substrate": {"formula": "Rb2PtS2", "space_group": "Immm", "lattice_lengths_A": [3.641, 7.262, 9.792], "face": "(011)", "cells_in_the_ending": 1, "outer_planes_before_relaxing": "Rb, S at 0.6 Å, Pt at 1.8 Å", "on_the_relaxed_bare_face": "each element's outermost atom lies at a depth of 0.0 Å for Rb, 0.5 Å for S and 1.7 Å for Pt", "hse06_gap_eV": 2.41, "r2scan_rvv10_gap_without_spin_orbit_coupling_eV": 1.5, "spin_orbit_coupling_included": true, "bare_ionisation_energy_eV": 3.26, "bare_electron_affinity_eV": 0.85}, "film": {"formula": "GdVO4", "space_group": "I4_1/amd", "lattice_lengths_A": [7.159, 7.159, 6.317], "face": "(100)", "cells_in_the_ending": 1, "outer_planes_before_relaxing": "O₂, Gd₂V₂O₄ at 1.3 Å, O₂ at 2.6 Å", "on_the_relaxed_bare_face": "each element's outermost atom lies at a depth of 0.0 Å for O, 1.2 Å for V and 1.3 Å for Gd", "note": "The lattice lengths are the unstrained crystal's, and the bare levels the strained film's.", "hse06_gap_eV": 4.46, "r2scan_rvv10_gap_without_spin_orbit_coupling_eV": 3.31, "spin_orbit_coupling_included": true, "bare_ionisation_energy_eV": 8.69, "bare_electron_affinity_eV": 4.23}, "fit": "2 cells of GdVO₄(100) on 4 of Rb₂PtS₂(011), with [010] along [100], in 88.8 Å² and 224 atoms; the film is strained by +1.7% and −3.5% in the plane and +1.1% along its normal", "values": {"valence_offset_eV": -3.17, "conduction_offset_eV": -1.12, "work_of_separation_J_per_m2": 0.68, "shortest_distance_across_A": 2.6, "interface_dipole_eV": 2.26, "alignment": "staggered (type II), with the lower conduction edge in GdVO₄ and the higher valence edge in Rb₂PtS₂"}, "standard_errors": {}, "definitions": {"valence_offset_eV": "The film's valence edge less the substrate's.", "conduction_offset_eV": "The film's conduction edge less the substrate's.", "work_of_separation_J_per_m2": "The energy to part the interface into two relaxed slabs, with the film still strained.", "shortest_distance_across_A": "The shortest distance between an atom of the substrate and one of the film.", "interface_dipole_eV": "How far joining raises the film's levels against the substrate's, from where a common vacuum level puts them."}, "search": ["the learned potential PET-MAD, with D3's dispersion, relaxed 32 placings, and has a work of separation of 0.79 J/m² for this one", "Rb₂PtS₂ ends, before relaxing and in one cell of its face, in Rb, S at 0.6 Å, Pt at 1.8 Å", "GdVO₄ ends, before relaxing and in one cell of its face, in O₂, Gd₂V₂O₄ at 1.3 Å, O₂ at 2.6 Å", "the potential has no spin, and was given Y in place of Gd"], "other_endings": [], "bonding": "shortest distance across 2.60 Å (O–Rb, the film's atom first); contacts within 1.17 times their covalent radii and 0.7 Å of both atoms' shortest: O–Rb 9.0 per nm² at 2.60–2.90 Å, Gd–S 4.5 per nm² at 3.38–3.43 Å", "structure": {"cell_A": [[-7.283, 0.0, 0.0], [0.0, -12.191, 0.0], [0.0, 0.0, 57.6]], "symbols": "Rb S Pt S Rb Rb S Pt S Rb Rb S Pt S Rb Rb S Pt S Rb Rb S Pt S Rb Rb S Pt S Rb Rb S Pt S Rb Rb S Pt S Rb Rb S Pt S Rb Rb S Pt S Rb Rb S Pt S Rb Rb S Pt S Rb Rb S Pt S Rb Rb S Pt S Rb Rb S Pt S Rb Rb S Pt S Rb O O Gd Gd V V O O O O O O O O Gd Gd V V O O O O O O O O Gd Gd V V O O O O O O O O Gd Gd V V O O O O O O O O Gd Gd V V O O O O O O O O Gd Gd V V O O O O O O O O Gd Gd V V O O O O O O O O Gd Gd V V O O O O O O O O Gd Gd V V O O O O O O O O Gd Gd V V O O O O O O O O Gd Gd V V O O O O O O O O Gd Gd V V O O O O O O", "substrate_atoms": 80, "positions_from_the_learned_potential_A": [[-5.46, -4.43, 7.05], [-3.65, -1.71, 7.55], [-5.47, -0.82, 8.78], [-5.47, -5.97, 9.99], [-3.65, -3.21, 10.61], [-5.46, -0.13, 12.81], [-5.46, -3.47, 13.38], [-3.64, -2.56, 14.61], [-5.46, -1.65, 15.84], [-5.46, -4.98, 16.41], [-3.64, -1.9, 18.65], [-3.64, -5.24, 19.22], [-5.46, -4.33, 20.44], [-3.64, -3.42, 21.67], [-5.46, -0.66, 22.24], [-5.44, -3.67, 24.52], [-3.5, -0.88, 24.98], [-3.79, -6.14, 26.25], [-5.64, -5.36, 27.55], [-4.26, -2.51, 28.02], [-1.82, -4.43, 7.05], [-0.01, -1.71, 7.55], [-1.83, -0.82, 8.78], [-1.83, -5.97, 9.99], [-0.0, -3.21, 10.61], [-1.82, -0.13, 12.81], [-1.82, -3.47, 13.38], [-0.0, -2.56, 14.61], [-1.82, -1.65, 15.84], [-1.82, -4.98, 16.41], [-0.0, -1.9, 18.65], [0.0, -5.24, 19.22], [-1.82, -4.33, 20.44], [0.0, -3.42, 21.67], [-1.82, -0.66, 22.24], [-1.8, -3.67, 24.52], [-7.14, -0.89, 24.99], [-0.15, -6.12, 26.24], [-2.01, -5.35, 27.54], [-0.59, -2.57, 28.06], [-3.64, -10.52, 7.05], [-1.83, -7.81, 7.55], [-3.65, -6.91, 8.78], [-3.65, -12.07, 9.99], [-1.82, -9.31, 10.61], [-3.64, -6.23, 12.81], [-3.64, -9.56, 13.38], [-1.82, -8.65, 14.61], [-3.64, -7.74, 15.84], [-3.64, -11.08, 16.41], [-1.82, -8.0, 18.65], [-1.82, -11.33, 19.22], [-3.64, -10.42, 20.44], [-1.82, -9.51, 21.67], [-3.64, -6.75, 22.24], [-3.66, -9.77, 24.51], [-1.96, -6.98, 24.98], [-1.67, -0.05, 26.25], [-3.46, -11.45, 27.53], [-1.17, -8.59, 28.02], [-0.0, -10.52, 7.05], [-5.47, -7.81, 7.55], [-0.01, -6.91, 8.78], [-0.01, -12.07, 9.99], [-5.47, -9.31, 10.61], [-0.0, -6.23, 12.81], [0.0, -9.56, 13.38], [-5.46, -8.65, 14.61], [0.0, -7.74, 15.84], [0.0, -11.08, 16.41], [-5.46, -8.0, 18.65], [-5.46, -11.33, 19.22], [-0.0, -10.42, 20.44], [-5.46, -9.51, 21.67], [-0.0, -6.75, 22.24], [-0.02, -9.77, 24.52], [-5.6, -6.99, 24.99], [-5.32, -0.03, 26.24], [-7.1, -11.46, 27.55], [-4.84, -8.66, 28.05], [-2.71, -11.14, 50.55], [-6.36, -11.98, 50.55], [-6.36, -7.73, 49.22], [-2.72, -9.3, 49.22], [-2.71, -6.21, 49.36], [-6.36, -10.81, 49.37], [-1.4, -7.32, 49.42], [-0.39, -9.7, 49.41], [-4.03, -7.32, 49.41], [-5.04, -9.7, 49.41], [-6.36, -11.84, 47.97], [-2.71, -11.28, 47.97], [-6.36, -8.2, 47.03], [-2.71, -8.82, 47.03], [-2.71, -10.8, 45.73], [-6.36, -6.22, 45.73], [-6.35, -9.29, 45.71], [-2.72, -7.73, 45.71], [-5.02, -10.35, 45.71], [-4.04, -6.67, 45.71], [-0.4, -10.34, 45.69], [-1.38, -6.68, 45.69], [-2.74, -8.82, 44.41], [-6.33, -8.2, 44.41], [-2.69, -11.25, 43.44], [-6.38, -11.86, 43.44], [-6.35, -7.75, 42.12], [-2.71, -9.27, 42.12], [-2.71, -6.23, 42.12], [-6.36, -10.79, 42.12], [-1.39, -7.31, 42.12], [-0.39, -9.71, 42.12], [-4.05, -7.28, 42.11], [-5.02, -9.74, 42.12], [-6.38, -11.87, 40.79], [-2.69, -11.25, 40.79], [-6.33, -8.2, 39.83], [-2.73, -8.82, 39.83], [-2.71, -10.79, 38.5], [-6.36, -6.23, 38.5], [-6.35, -9.27, 38.5], [-2.72, -7.74, 38.5], [-5.03, -10.36, 38.51], [-4.03, -6.66, 38.5], [-0.41, -10.33, 38.5], [-1.38, -6.69, 38.5], [-2.74, -8.82, 37.18], [-6.33, -8.2, 37.18], [-2.69, -11.25, 36.21], [-6.38, -11.86, 36.21], [-6.36, -7.75, 34.95], [-2.72, -9.27, 34.95], [-2.71, -6.24, 34.91], [-6.36, -10.78, 34.9], [-1.39, -7.3, 34.9], [-0.4, -9.73, 34.89], [-4.05, -7.28, 34.91], [-5.03, -9.73, 34.91], [-6.34, -11.87, 33.57], [-2.73, -11.24, 33.58], [-6.33, -8.23, 32.65], [-2.78, -8.79, 32.66], [-2.78, -10.79, 31.41], [-6.34, -6.24, 31.4], [-6.42, -9.27, 31.3], [-2.75, -7.75, 31.31], [-5.1, -10.37, 31.15], [-4.05, -6.64, 31.21], [-0.47, -10.34, 31.29], [-1.4, -6.69, 31.25], [-2.81, -8.91, 30.08], [-6.49, -8.11, 30.07], [-2.71, -5.05, 50.55], [-6.36, -5.88, 50.55], [-6.36, -1.63, 49.22], [-2.72, -3.2, 49.22], [-2.71, -0.12, 49.36], [-6.36, -4.72, 49.37], [-1.4, -1.23, 49.42], [-0.39, -3.61, 49.41], [-4.03, -1.22, 49.41], [-5.04, -3.61, 49.41], [-6.36, -5.74, 47.97], [-2.71, -5.18, 47.97], [-6.36, -2.1, 47.03], [-2.71, -2.73, 47.03], [-2.71, -4.7, 45.73], [-6.36, -0.13, 45.73], [-6.35, -3.19, 45.71], [-2.72, -1.64, 45.71], [-5.02, -4.25, 45.71], [-4.04, -0.58, 45.71], [-0.4, -4.24, 45.69], [-1.38, -0.59, 45.69], [-2.74, -2.72, 44.41], [-6.33, -2.11, 44.41], [-2.69, -5.15, 43.44], [-6.38, -5.77, 43.44], [-6.35, -1.65, 42.12], [-2.71, -3.18, 42.12], [-2.71, -0.13, 42.12], [-6.36, -4.7, 42.12], [-1.39, -1.21, 42.12], [-0.39, -3.62, 42.12], [-4.05, -1.18, 42.11], [-5.02, -3.64, 42.12], [-6.38, -5.77, 40.79], [-2.69, -5.16, 40.79], [-6.33, -2.11, 39.83], [-2.73, -2.72, 39.83], [-2.71, -4.7, 38.5], [-6.36, -0.13, 38.5], [-6.35, -3.18, 38.5], [-2.72, -1.65, 38.5], [-5.03, -4.26, 38.51], [-4.03, -0.57, 38.5], [-0.41, -4.23, 38.5], [-1.38, -0.6, 38.5], [-2.74, -2.72, 37.18], [-6.33, -2.11, 37.18], [-2.69, -5.15, 36.21], [-6.38, -5.77, 36.21], [-6.35, -1.65, 34.95], [-2.71, -3.18, 34.95], [-2.71, -0.14, 34.91], [-6.36, -4.69, 34.9], [-1.38, -1.19, 34.9], [-0.4, -3.63, 34.91], [-4.04, -1.2, 34.91], [-5.02, -3.64, 34.89], [-6.38, -5.78, 33.57], [-2.7, -5.14, 33.58], [-6.38, -2.13, 32.65], [-2.65, -2.7, 32.66], [-2.64, -4.69, 31.42], [-6.37, -0.14, 31.4], [-6.29, -3.17, 31.3], [-2.68, -1.66, 31.31], [-4.96, -4.24, 31.29], [-4.03, -0.59, 31.26], [-0.33, -4.27, 31.15], [-1.38, -0.54, 31.21], [-2.62, -2.81, 30.08], [-6.22, -2.02, 30.07]], "relaxed_positions_A": [[-5.46, -4.43, 7.05], [-3.65, -1.71, 7.55], [-5.47, -0.82, 8.78], [-5.47, -5.97, 9.99], [-3.65, -3.21, 10.61], [-5.46, -0.13, 12.81], [-5.46, -3.47, 13.38], [-3.64, -2.56, 14.61], [-5.46, -1.65, 15.84], [-5.46, -4.98, 16.41], [-3.64, -1.9, 18.65], [-3.64, -5.24, 19.22], [-5.46, -4.33, 20.44], [-3.64, -3.42, 21.67], [-5.46, -0.66, 22.24], [-5.44, -3.68, 24.52], [-3.43, -0.76, 25.11], [-3.85, -6.12, 26.47], [-5.7, -5.47, 27.87], [-4.2, -2.65, 27.84], [-1.82, -4.43, 7.05], [-0.01, -1.71, 7.55], [-1.83, -0.82, 8.78], [-1.83, -5.97, 9.99], [-0.0, -3.21, 10.61], [-1.82, -0.13, 12.81], [-1.82, -3.47, 13.38], [0.0, -2.56, 14.61], [-1.82, -1.65, 15.84], [-1.82, -4.98, 16.41], [0.0, -1.9, 18.65], [0.0, -5.24, 19.22], [-1.82, -4.33, 20.44], [0.0, -3.42, 21.67], [-1.82, -0.66, 22.24], [-1.8, -3.64, 24.55], [-7.07, -0.8, 25.14], [-0.2, -6.1, 26.46], [-2.08, -5.44, 27.84], [-0.54, -2.69, 27.94], [-3.64, -10.52, 7.05], [-1.83, -7.81, 7.55], [-3.65, -6.91, 8.78], [-3.65, -12.07, 9.99], [-1.82, -9.31, 10.61], [-3.64, -6.23, 12.81], [-3.64, -9.56, 13.38], [-1.82, -8.65, 14.61], [-3.64, -7.74, 15.84], [-3.64, -11.08, 16.41], [-1.82, -8.0, 18.65], [-1.82, -11.33, 19.22], [-3.64, -10.42, 20.44], [-1.82, -9.51, 21.67], [-3.64, -6.75, 22.24], [-3.66, -9.74, 24.55], [-2.02, -6.85, 25.11], [-1.6, -0.03, 26.47], [-3.37, -11.54, 27.84], [-1.24, -8.74, 27.84], [-0.0, -10.52, 7.05], [-5.47, -7.81, 7.55], [-0.01, -6.91, 8.78], [-0.01, -12.07, 9.99], [-5.47, -9.31, 10.61], [0.0, -6.23, 12.81], [0.0, -9.56, 13.38], [-5.46, -8.65, 14.61], [0.0, -7.74, 15.84], [0.0, -11.08, 16.41], [-5.46, -8.0, 18.65], [-5.46, -11.33, 19.22], [0.0, -10.42, 20.44], [-5.46, -9.51, 21.67], [0.0, -6.75, 22.24], [-0.02, -9.78, 24.52], [-5.67, -6.89, 25.13], [-5.25, -0.0, 26.47], [-7.03, -11.56, 27.87], [-4.91, -8.79, 27.95], [-2.72, -11.15, 50.42], [-6.36, -11.98, 50.42], [-6.36, -7.73, 49.09], [-2.72, -9.3, 49.09], [-2.72, -6.21, 49.23], [-6.36, -10.82, 49.23], [-1.4, -7.33, 49.28], [-0.39, -9.7, 49.28], [-4.04, -7.32, 49.27], [-5.04, -9.7, 49.28], [-6.36, -11.84, 47.84], [-2.71, -11.28, 47.84], [-6.36, -8.2, 46.9], [-2.72, -8.83, 46.9], [-2.71, -10.8, 45.6], [-6.36, -6.23, 45.6], [-6.35, -9.29, 45.58], [-2.72, -7.74, 45.58], [-5.03, -10.35, 45.58], [-4.05, -6.68, 45.58], [-0.41, -10.34, 45.56], [-1.39, -6.69, 45.56], [-2.74, -8.82, 44.28], [-6.33, -8.21, 44.28], [-2.7, -11.25, 43.31], [-6.38, -11.87, 43.31], [-6.36, -7.75, 41.99], [-2.72, -9.28, 41.99], [-2.71, -6.23, 41.99], [-6.36, -10.8, 41.99], [-1.4, -7.31, 41.99], [-0.4, -9.72, 41.99], [-4.05, -7.28, 41.98], [-5.02, -9.74, 41.98], [-6.38, -11.87, 40.66], [-2.69, -11.25, 40.66], [-6.34, -8.21, 39.7], [-2.74, -8.82, 39.7], [-2.72, -10.8, 38.37], [-6.36, -6.23, 38.37], [-6.35, -9.28, 38.37], [-2.72, -7.75, 38.37], [-5.04, -10.36, 38.38], [-4.04, -6.67, 38.37], [-0.41, -10.33, 38.37], [-1.38, -6.7, 38.37], [-2.74, -8.82, 37.05], [-6.33, -8.21, 37.05], [-2.7, -11.25, 36.08], [-6.38, -11.87, 36.08], [-6.36, -7.75, 34.76], [-2.72, -9.28, 34.77], [-2.71, -6.23, 34.76], [-6.36, -10.8, 34.75], [-1.39, -7.3, 34.77], [-0.41, -9.74, 34.75], [-4.05, -7.28, 34.78], [-5.03, -9.74, 34.78], [-6.34, -11.85, 33.41], [-2.73, -11.27, 33.43], [-6.29, -8.21, 32.49], [-2.83, -8.82, 32.51], [-2.82, -10.82, 31.15], [-6.32, -6.23, 31.1], [-6.45, -9.27, 31.17], [-2.74, -7.77, 31.18], [-5.13, -10.36, 30.97], [-4.03, -6.65, 31.07], [-0.51, -10.32, 31.22], [-1.37, -6.73, 31.19], [-2.8, -8.87, 29.91], [-6.57, -8.18, 29.9], [-2.72, -5.05, 50.42], [-6.36, -5.88, 50.42], [-6.36, -1.63, 49.09], [-2.72, -3.21, 49.09], [-2.72, -0.12, 49.23], [-6.36, -4.72, 49.23], [-1.4, -1.23, 49.28], [-0.39, -3.61, 49.28], [-4.04, -1.23, 49.27], [-5.04, -3.61, 49.28], [-6.36, -5.75, 47.84], [-2.71, -5.19, 47.84], [-6.36, -2.11, 46.9], [-2.72, -2.73, 46.9], [-2.71, -4.7, 45.6], [-6.36, -0.13, 45.6], [-6.35, -3.19, 45.58], [-2.72, -1.64, 45.58], [-5.03, -4.26, 45.58], [-4.05, -0.58, 45.58], [-0.41, -4.25, 45.56], [-1.39, -0.59, 45.56], [-2.74, -2.73, 44.28], [-6.33, -2.11, 44.28], [-2.7, -5.16, 43.31], [-6.38, -5.77, 43.31], [-6.36, -1.65, 41.99], [-2.72, -3.18, 41.99], [-2.71, -0.14, 41.99], [-6.36, -4.7, 41.99], [-1.4, -1.22, 41.99], [-0.4, -3.62, 41.99], [-4.05, -1.19, 41.98], [-5.02, -3.65, 41.98], [-6.38, -5.77, 40.66], [-2.69, -5.16, 40.66], [-6.34, -2.11, 39.7], [-2.74, -2.72, 39.7], [-2.72, -4.7, 38.37], [-6.36, -0.13, 38.37], [-6.35, -3.18, 38.37], [-2.72, -1.65, 38.37], [-5.04, -4.26, 38.38], [-4.04, -0.57, 38.37], [-0.41, -4.24, 38.37], [-1.38, -0.6, 38.37], [-2.74, -2.73, 37.05], [-6.33, -2.11, 37.05], [-2.7, -5.16, 36.08], [-6.38, -5.77, 36.08], [-6.36, -1.65, 34.76], [-2.72, -3.19, 34.77], [-2.72, -0.14, 34.76], [-6.36, -4.7, 34.75], [-1.38, -1.19, 34.77], [-0.4, -3.64, 34.77], [-4.04, -1.2, 34.78], [-5.03, -3.65, 34.76], [-6.38, -5.75, 33.41], [-2.7, -5.18, 33.43], [-6.42, -2.11, 32.49], [-2.61, -2.73, 32.51], [-2.62, -4.72, 31.15], [-6.4, -0.13, 31.1], [-6.27, -3.17, 31.16], [-2.7, -1.67, 31.18], [-4.93, -4.23, 31.22], [-4.07, -0.63, 31.19], [-0.31, -4.26, 30.97], [-1.41, -0.56, 31.07], [-2.64, -2.78, 29.91], [-6.16, -2.08, 29.89]], "largest_force_eV_per_A": 0.05}, "run_times": ["structure search with the learned potential PET-MAD and D3 (224 atoms): 454 s on 16 vCPUs (AMD EPYC).", "r²SCAN+rVV10 potentials and edges of a bulk crystal in our DFT code (5 atoms): 21 s on 16 vCPUs (Intel Xeon).", "HSE06 band edges of a bulk crystal in our DFT code (5 atoms): 13 s on 16 vCPUs (AMD EPYC).", "r²SCAN+rVV10 potentials and edges of a bulk crystal in our DFT code (12 atoms): 6 s on 16 vCPUs (AMD EPYC).", "HSE06 band edges of a bulk crystal in our DFT code (12 atoms): 31 s on 16 vCPUs (AMD EPYC).", "r²SCAN+rVV10 relaxation of a slab in our DFT code, 2 runs (144 to 224 atoms): 832 to 4,489 s each on 16 vCPUs (AMD EPYC, Intel Xeon).", "r²SCAN+rVV10 single point of a slab in our DFT code (224 atoms): 1,685 s on 60 vCPUs (Intel Xeon).", "r²SCAN+rVV10 relaxation of a slab in our DFT code (80 atoms): 59 s on 16 vCPUs (AMD EPYC).", "r²SCAN+rVV10 single point of a slab in our DFT code (80 atoms): 50 s on 16 vCPUs (AMD EPYC).", "r²SCAN+rVV10 single point of a slab in our DFT code (144 atoms): 330 s on 16 vCPUs (AMD EPYC)."]}